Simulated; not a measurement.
{"property": "segregation of a dopant, solute or vacancy to a planar fault", "host": "ZnS", "host_structure": "zinc-blende", "fault": "intrinsic stacking fault on (1 1 1)", "guest": "Sb on a site of S, at a charge of −1", "series": ["Guests on sites of S at the intrinsic stacking fault on (1 1 1) in zinc-blende ZnS"], "definition": "A segregation energy is that of the cell with the guest at a site, less that with it at the reference, 12.1 Å from the fault's middle. A negative one means that the fault binds the guest. The cell has a uniform background of opposite charge, and no free carriers. The record is for this charge alone, which needn't be the stable one. The fault is polar: in r²SCAN an electron's potential energy steps by +0.022 eV across it, as the height rises towards the cation face. So a negative guest lies 0.022 eV higher anywhere above the fault, until free carriers screen the step. Its energies are shifted to count from the crystal on the other side, with the repeated cell's own field taken out. Every method takes r²SCAN's step, so they agree more than they otherwise would.", "method": "r²SCAN, with plane waves and PAW, in a fixed periodic cell of 192 sites, in which the faults lie 25 Å apart and the guest 13.2 Å from its images. The learned potential PET-MAD, which knows no charge, relaxed 24 starts, with the guest or its neighbours pushed off each site. r²SCAN relaxed every atom, from each ideal site, shaken and without symmetry. The plane waves faded out smoothly about a cutoff of 360 eV, with Gaussian smearing of 0.01 eV, and energies are taken to zero width. The k-mesh was 2×2×1, shifted off Γ. The DFT code's search for lower electronic states ran on each final structure, and included magnetic ones. HSE06 and PBEsol repeated the main sites as single points on r²SCAN's structures, at 300 and 300 eV. The structures were scaled by 0.994 for PBEsol, which brings the pure host to that functional's own volume. There is no spin–orbit coupling, and no vibration or temperature. Neighbours are listed out to 2.85 Å, or to 1.22 times the nearest one's distance if that is more.", "known_errors": "No segregation energy has been checked against a measurement. Wider or longer cells moved ten guests' energies by 0.003 eV (3%) on average, and at most by 0.019. A search with about three times the starts, and harder shakes, changed one of 32 cases drawn at random by over 0.01 eV: an interstitial H, by 0.08. None of those guests had a lone pair.", "segregation_energy_on_the_site_nearest_the_fault's_middle_eV": {"r2SCAN": 0.016, "HSE06": 0.018, "PBEsol": 0.012}, "agreement": "The methods agree on the sign. They span 0.006, or 39% of their mean size.", "lowest_site_near_the_fault": {"height_ang": -3.51, "segregation_energy_eV": {"r2SCAN": 0.006, "HSE06": 0.002, "PBEsol": 0.005}}, "sites": [{"height_ang": -0.39, "segregation_energy_eV": {"r2SCAN": 0.016, "HSE06": 0.018, "PBEsol": 0.012}, "r2SCAN": {"without_the_guest": {"stacking": "hexagonal", "neighbours_ang": "4 Zn at 2.337", "bader_charge_e": -0.98}, "neighbours_ang": "4 Zn at 2.481", "move_off_the_site_ang": 0.01, "bader_charge_e": -0.56, "gap_on_a_mesh_that_misses_the_band_edges_eV": 2.22}}, {"height_ang": 2.73, "segregation_energy_eV": {"r2SCAN": 0.019, "HSE06": 0.025, "PBEsol": 0.017}, "r2SCAN": {"without_the_guest": {"stacking": "hexagonal", "neighbours_ang": "4 Zn at 2.335", "bader_charge_e": -0.97}, "neighbours_ang": "3 Zn at 2.477, 1 Zn at 2.484", "move_off_the_site_ang": 0.01, "bader_charge_e": -0.56, "gap_on_a_mesh_that_misses_the_band_edges_eV": 2.22}}, {"height_ang": -3.51, "segregation_energy_eV": {"r2SCAN": 0.006, "HSE06": 0.002, "PBEsol": 0.005}, "r2SCAN": {"without_the_guest": {"stacking": "cubic", "neighbours_ang": "4 Zn at 2.336", "bader_charge_e": -0.97}, "neighbours_ang": "4 Zn at 2.478", "move_off_the_site_ang": 0.02, "bader_charge_e": -0.56, "gap_on_a_mesh_that_misses_the_band_edges_eV": 2.24}}, {"height_ang": 5.84, "segregation_energy_eV": {"r2SCAN": 0.021}, "r2SCAN": {"without_the_guest": {"stacking": "cubic", "neighbours_ang": "4 Zn at 2.334", "bader_charge_e": -0.97}, "neighbours_ang": "4 Zn at 2.477", "move_off_the_site_ang": 0.01, "bader_charge_e": -0.55, "gap_on_a_mesh_that_misses_the_band_edges_eV": 2.23}}, {"height_ang": -9.74, "segregation_energy_eV": {"r2SCAN": 0.0}, "r2SCAN": {"without_the_guest": {"stacking": "cubic", "neighbours_ang": "4 Zn at 2.334", "bader_charge_e": -0.97}, "neighbours_ang": "4 Zn at 2.477", "move_off_the_site_ang": 0.0, "bader_charge_e": -0.55, "gap_on_a_mesh_that_misses_the_band_edges_eV": 2.29}}, {"height_ang": 12.07, "role": "the reference", "stands_at_eV": 0.022, "r2SCAN": {"without_the_guest": {"stacking": "cubic", "neighbours_ang": "4 Zn at 2.334", "bader_charge_e": -0.97}, "neighbours_ang": "4 Zn at 2.477", "move_off_the_site_ang": 0.0, "bader_charge_e": -0.55, "gap_on_a_mesh_that_misses_the_band_edges_eV": 2.28}}], "clean_fault_r2SCAN": {"energy_mJ_per_m2": 12.4, "expansion_along_the_normal_ang": 0.019, "volume_for_each_site_ang3": 19.59}, "perfect_crystal_r2SCAN": {"space_group": "F-43m (216)", "unstrained_cell_to_which_the_indices_refer": {"a_ang": 5.39, "b_ang": 5.39, "c_ang": 5.39, "alpha": 90.0, "beta": 90.0, "gamma": 90.0}, "bulk_modulus_at_fixed_shape_and_sites_GPa": 79, "unstrained_gap_eV": 2.71}, "structures_r2SCAN": {"about": "The atoms are those nearest the guest, in Å from it, with z along the fault's normal.", "cell_ang": [[11.435, -6.602, 0.0], [0.0, 13.203, 0.0], [0.0, 0.0, 24.915]], "at_a_height_of_-0.39_ang": ["Sb 0.000 0.000 0.000", "Zn 2.018 1.167 0.846", "Zn -0.001 -2.331 0.846", "Zn -2.019 1.166 0.846", "Zn -0.001 0.001 -2.483", "Zn -0.001 0.002 3.842", "S 3.894 0.017 0.013", "S -1.934 -3.380 0.013", "S 1.933 -3.380 0.013", "S 1.961 3.366 0.013", "S -3.895 0.017 0.013", "S -1.962 3.365 0.014", "S 1.944 1.124 -3.202", "S -0.001 -2.245 -3.202", "S -1.946 1.124 -3.202", "S -0.001 -2.250 3.205", "S 1.950 1.127 3.205", "S -1.951 1.127 3.205"], "at_the_reference": ["Sb 0.000 0.000 0.000", "Zn -2.022 -1.168 0.825", "Zn 0.000 2.335 0.824", "Zn 2.022 -1.167 0.824", "Zn 0.000 0.000 -2.480", "S -3.893 -0.010 -0.001", "S 1.939 3.377 0.000", "S 3.894 -0.010 0.000", "S -1.955 -3.367 -0.001", "S 1.956 -3.367 0.000", "S -1.938 3.377 0.000", "S -1.956 -1.130 3.186", "S 0.001 2.259 3.185", "S 1.957 -1.130 3.186", "S 1.946 1.123 -3.198", "S 0.000 -2.246 -3.198", "S -1.945 1.123 -3.198"]}, "run_times": ["r²SCAN relaxation of the perfect crystal, in the DFT code (2 atoms): 7 s on 8 vCPUs (AMD EPYC).", "r²SCAN relaxation of a fault, with single points of it and of the perfect crystal, in the DFT code, 2 runs (16 to 28 atoms): 29 to 82 s each on 16 vCPUs (AMD EPYC).", "a search of a guest's sites and forms on the learned potential PET-MAD (192 atoms): 124 s on 16 vCPUs (AMD EPYC).", "r²SCAN runs of the wide cell without a guest, in the DFT code, 2 runs (192 atoms): 23 to 81 s each on 16 vCPUs (AMD EPYC, AMD EPYC 9755).", "r²SCAN relaxation and single point of a guest at one site, in the DFT code, 6 runs (192 atoms): 412 to 595 s each on 16 vCPUs (AMD EPYC 9755, Intel Xeon 6975P-C).", "HSE06 single points on r²SCAN's structures, in the DFT code (192 atoms): 58 s on one H100.", "PBEsol search for the perfect crystal's volume, in the DFT code (2 atoms): 4 s on 8 vCPUs (AMD EPYC).", "PBEsol single points on r²SCAN's structures, in the DFT code, 4 runs (192 atoms): 148 to 165 s each on 16 vCPUs (AMD EPYC 9755)."]}